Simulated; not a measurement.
{"material": "P6₃/mmc MoS₂(0001) on F-43m AlAs(110)", "family": "junctions of semiconductors and insulators", "design": {"substrate": "AlAs", "film": "MoS2", "fit": 1}, "method": "One abrupt interface between two stoichiometric slabs in vacuum, at 0 K, with the film strained to the substrate. Indices are on the axes of each space group's standard setting. Each crystal was relaxed beforehand in r²SCAN+rVV10 in VASP. The learned potential PET-MAD ranked its faces and endings, and with D3 chose the arrangement, and but for magnetic metals and some other magnets set the film's thinning and inner displacements and each slab's far face, which DFT holds as they are. r²SCAN+rVV10 in our DFT code (PAW, 480 eV, dipole correction) relaxed up to 6 Å on each side of the interface, and the same atoms of each slab alone, for up to three pairs of endings. The values are those of the pair with the highest work of separation less the cost of its two cuts, which is the potential's less what the bare slabs gain in DFT. Band edges are those of the unstrained bulk crystals in HSE06, plus any spin–orbit shift from r²SCAN in VASP, lined up by the atoms' potentials in each slab's middle, and followed to the interface along any field there.", "check_against_measurements": {"summary": "The valence offsets were compared with published measurements on 103 pairs, whatever face was measured, and the conduction offsets on 40, many of them derived from measured gaps. They were 0.91 and 0.93 eV off (root mean square). Half of the valence offsets were within 0.38 eV, but 19 missed by over 1 eV, and the worst by 3.9 eV. Sorted afterwards, those with a face that is said to be made neutral by a partly filled plane, or with a warning of a field, did no better than predicting no change, and those with a gap of over 6 eV were about 1.2 eV off. The work and the dipole are unchecked. About a fifth of the library was added after this comparison: most of its magnets, ordered alloys and semimetals, every crystal of over 24 atoms, and those with Pr, Nd or a noble gas.", "properties": {"valence offset": {"bar": "missed, with a mean error in a change of 0.92 eV, against a bar of 0.35 and 1.76 for predicting no change", "least_change_taken_as_resolved": "0.95 eV"}, "conduction offset": {"bar": "missed, with a mean error in a change of 0.70 eV, against a bar of 0.35 and 1.42 for predicting no change", "least_change_taken_as_resolved": "0.95 eV"}}}, "known_limit": "Our DFT code often warns that a k-mesh, which is shifted off Γ, lacks the crystal's symmetry. For 107 bulk crystals with that warning, the HSE06 gaps were within 0.1 eV of VASP's. Its effect on the slabs is untested.", "warnings": ["Nothing tests how far the two crystals would react in time, or whether this interface could be grown. Other faces, endings or oxygen contents can give very different values."], "substrate": {"formula": "AlAs", "space_group": "F-43m", "lattice_lengths_A": [5.667, 5.667, 5.667], "face": "(110)", "cells_in_the_ending": 1, "outer_planes_before_relaxing": "AlAs, AlAs at 2.0 Å", "on_the_relaxed_bare_face": "each element's outermost atom lies at a depth of 0.0 Å for As and 0.7 Å for Al", "hse06_gap_eV": 1.98, "r2scan_rvv10_gap_without_spin_orbit_coupling_eV": 1.76, "spin_orbit_coupling_included": true, "bare_ionisation_energy_eV": 5.74, "bare_electron_affinity_eV": 3.76}, "film": {"formula": "MoS2", "space_group": "P6_3/mmc", "lattice_lengths_A": [3.175, 3.175, 12.402], "face": "(0001)", "cells_in_the_ending": 1, "outer_planes_before_relaxing": "S, Mo at 1.6 Å", "on_the_relaxed_bare_face": "each element's outermost atom lies at a depth of 0.0 Å for S and 1.5 Å for Mo", "note": "The lattice lengths are the unstrained crystal's, and the bare levels the strained film's.", "hse06_gap_eV": 1.45, "r2scan_rvv10_gap_without_spin_orbit_coupling_eV": 1.01, "spin_orbit_coupling_included": true, "bare_ionisation_energy_eV": 5.83, "bare_electron_affinity_eV": 4.38}, "fit": "10 cells of MoS₂(0001) on 4 of AlAs(110), with [1-100] along [001], in 90.8 Å² and 192 atoms; the film is strained by +3.1% and +1.0% in the plane and −0.5% along its normal", "values": {"valence_offset_eV": 0.05, "conduction_offset_eV": -0.48, "work_of_separation_J_per_m2": 0.25, "shortest_distance_across_A": 3.45, "interface_dipole_eV": 0.14, "alignment": "between types I and II, as the two valence edges are nearly level"}, "standard_errors": {}, "definitions": {"valence_offset_eV": "The film's valence edge less the substrate's.", "conduction_offset_eV": "The film's conduction edge less the substrate's.", "work_of_separation_J_per_m2": "The energy to part the interface into two relaxed slabs, with the film still strained.", "shortest_distance_across_A": "The shortest distance between an atom of the substrate and one of the film.", "interface_dipole_eV": "How far joining raises the film's levels against the substrate's, from where a common vacuum level puts them."}, "search": ["the learned potential PET-MAD, with D3's dispersion, relaxed 32 placings, and has a work of separation of 0.23 J/m² for this one", "AlAs ends, before relaxing and in one cell of its face, in AlAs, AlAs at 2.0 Å", "MoS₂ ends, before relaxing and in one cell of its face, in S, Mo at 1.6 Å"], "other_endings": [], "bonding": "shortest distance across 3.45 Å (S–As, the film's atom first); contacts within 1.17 times their covalent radii and 0.7 Å of both atoms' shortest: none", "structure": {"cell_A": [[0.0, 5.667, 0.0], [-16.029, 0.0, 0.0], [0.0, 0.0, 56.0]], "symbols": "Al As Al As Al As Al As Al As Al As Al As Al As Al As Al As Al As Al As Al As Al As Al As Al As Al As Al As Al As Al As Al As Al As Al As Al As Al As Al As Al As Al As Al As Al As Al As Al As Al As Al As Al As Al As S Mo S S Mo S S Mo S S Mo S S Mo S S Mo S S Mo S S Mo S S Mo S S Mo S S Mo S S Mo S S Mo S S Mo S S Mo S S Mo S S Mo S S Mo S S Mo S S Mo S S Mo S S Mo S S Mo S S Mo S S Mo S S Mo S S Mo S S Mo S S Mo S S Mo S S Mo S S Mo S S Mo S S Mo S S Mo S S Mo S S Mo S S Mo S S Mo S S Mo S", "substrate_atoms": 72, "positions_from_the_learned_potential_A": [[-12.03, 5.24, 8.16], [-10.02, 4.08, 7.49], [-10.02, 2.85, 9.61], [-12.02, 1.43, 9.72], [-12.02, 5.65, 11.72], [-10.02, 4.22, 11.68], [-10.02, 2.83, 13.71], [-12.02, 1.42, 13.71], [-12.02, 0.0, 15.71], [-10.02, 4.25, 15.71], [-10.02, 2.83, 17.71], [-12.02, 1.42, 17.71], [-12.02, 5.66, 19.7], [-10.02, 4.23, 19.73], [-10.02, 2.85, 21.79], [-12.02, 1.43, 21.7], [-12.02, 5.26, 23.27], [-10.02, 4.08, 23.92], [-8.02, 5.24, 8.16], [-6.01, 4.08, 7.49], [-6.01, 2.85, 9.61], [-8.02, 1.43, 9.72], [-8.01, 5.65, 11.72], [-6.01, 4.22, 11.68], [-6.01, 2.83, 13.71], [-8.01, 1.42, 13.71], [-8.01, 0.0, 15.71], [-6.01, 4.25, 15.71], [-6.01, 2.83, 17.71], [-8.01, 1.42, 17.71], [-8.01, 5.66, 19.7], [-6.01, 4.23, 19.73], [-6.01, 2.85, 21.79], [-8.02, 1.43, 21.7], [-8.02, 5.26, 23.27], [-6.01, 4.08, 23.91], [-4.01, 5.24, 8.16], [-2.01, 4.08, 7.49], [-2.0, 2.85, 9.61], [-4.01, 1.43, 9.72], [-4.01, 5.65, 11.72], [-2.0, 4.22, 11.68], [-2.0, 2.83, 13.71], [-4.01, 1.42, 13.71], [-4.01, 0.0, 15.71], [-2.0, 4.25, 15.71], [-2.0, 2.83, 17.71], [-4.01, 1.42, 17.71], [-4.01, 5.66, 19.7], [-2.0, 4.23, 19.73], [-2.0, 2.85, 21.8], [-4.01, 1.43, 21.71], [-4.01, 5.27, 23.28], [-2.0, 4.09, 23.9], [-0.0, 5.24, 8.16], [-14.03, 4.08, 7.49], [-14.02, 2.85, 9.61], [-0.0, 1.43, 9.72], [-16.03, 5.65, 11.72], [-14.02, 4.22, 11.68], [-14.03, 2.83, 13.71], [0.0, 1.42, 13.71], [0.0, 0.0, 15.71], [-14.03, 4.25, 15.71], [-14.03, 2.83, 17.71], [-16.03, 1.42, 17.71], [-16.03, 5.66, 19.7], [-14.02, 4.23, 19.73], [-14.03, 2.85, 21.79], [-16.03, 1.43, 21.71], [-16.02, 5.27, 23.29], [-14.02, 4.08, 23.91], [-3.49, 1.68, 48.51], [-1.89, 2.63, 46.98], [-3.49, 1.68, 45.44], [-1.89, 2.63, 42.39], [-3.49, 1.68, 40.85], [-1.89, 2.63, 39.31], [-3.49, 1.68, 36.23], [-1.89, 2.63, 34.69], [-3.49, 1.68, 33.15], [-1.89, 2.62, 30.13], [-3.5, 1.66, 28.59], [-1.89, 2.6, 27.06], [-6.7, 1.68, 48.51], [-5.09, 2.63, 46.98], [-6.7, 1.68, 45.44], [-5.09, 2.63, 42.39], [-6.69, 1.68, 40.85], [-5.09, 2.63, 39.31], [-6.7, 1.68, 36.23], [-5.09, 2.63, 34.69], [-6.7, 1.68, 33.15], [-5.1, 2.62, 30.13], [-6.7, 1.68, 28.58], [-5.09, 2.61, 27.05], [-5.09, 4.51, 48.51], [-3.49, 5.46, 46.98], [-5.09, 4.51, 45.44], [-3.49, 5.46, 42.39], [-5.09, 4.51, 40.85], [-3.49, 5.46, 39.31], [-5.09, 4.51, 36.23], [-3.49, 5.46, 34.69], [-5.1, 4.51, 33.15], [-3.5, 5.44, 30.12], [-5.1, 4.5, 28.58], [-3.5, 5.45, 27.04], [-9.9, 1.68, 48.51], [-8.3, 2.63, 46.98], [-9.9, 1.68, 45.44], [-8.3, 2.63, 42.39], [-9.9, 1.68, 40.85], [-8.3, 2.63, 39.31], [-9.9, 1.68, 36.23], [-8.3, 2.63, 34.69], [-9.9, 1.68, 33.15], [-8.3, 2.63, 30.12], [-9.91, 1.68, 28.58], [-8.3, 2.62, 27.04], [-8.3, 4.51, 48.51], [-6.7, 5.46, 46.98], [-8.3, 4.51, 45.44], [-6.69, 5.46, 42.39], [-8.3, 4.51, 40.85], [-6.69, 5.46, 39.31], [-8.3, 4.51, 36.23], [-6.7, 5.46, 34.69], [-8.3, 4.51, 33.15], [-6.7, 5.46, 30.12], [-8.31, 4.51, 28.58], [-6.71, 5.47, 27.05], [-13.11, 1.68, 48.51], [-11.5, 2.63, 46.98], [-13.11, 1.68, 45.44], [-11.5, 2.63, 42.39], [-13.11, 1.68, 40.85], [-11.5, 2.63, 39.31], [-13.11, 1.68, 36.23], [-11.51, 2.63, 34.69], [-13.11, 1.68, 33.15], [-11.51, 2.63, 30.12], [-13.11, 1.67, 28.58], [-11.51, 2.62, 27.04], [-11.5, 4.51, 48.51], [-9.9, 5.46, 46.98], [-11.5, 4.51, 45.44], [-9.9, 5.46, 42.39], [-11.5, 4.51, 40.85], [-9.9, 5.46, 39.31], [-11.51, 4.51, 36.23], [-9.9, 5.46, 34.69], [-11.51, 4.51, 33.15], [-9.91, 5.46, 30.12], [-11.51, 4.51, 28.58], [-9.91, 5.47, 27.05], [-0.28, 1.68, 48.51], [-14.71, 2.63, 46.98], [-0.28, 1.68, 45.44], [-14.71, 2.63, 42.39], [-0.28, 1.68, 40.85], [-14.71, 2.63, 39.31], [-0.29, 1.68, 36.23], [-14.71, 2.63, 34.69], [-0.29, 1.68, 33.15], [-14.71, 2.62, 30.13], [-0.29, 1.66, 28.59], [-14.73, 2.61, 27.05], [-14.71, 4.51, 48.51], [-13.11, 5.46, 46.98], [-14.71, 4.51, 45.44], [-13.11, 5.46, 42.39], [-14.71, 4.51, 40.85], [-13.11, 5.46, 39.31], [-14.71, 4.51, 36.23], [-13.11, 5.46, 34.69], [-14.71, 4.51, 33.15], [-13.11, 5.46, 30.12], [-14.71, 4.5, 28.58], [-13.11, 5.46, 27.05], [-1.89, 4.51, 48.51], [-0.28, 5.46, 46.98], [-1.89, 4.51, 45.44], [-0.28, 5.46, 42.39], [-1.89, 4.51, 40.85], [-0.28, 5.46, 39.31], [-1.89, 4.51, 36.23], [-0.29, 5.46, 34.69], [-1.89, 4.51, 33.15], [-0.29, 5.44, 30.12], [-1.89, 4.49, 28.58], [-0.29, 5.45, 27.04]], "relaxed_positions_A": [[-12.03, 5.24, 8.16], [-10.02, 4.08, 7.49], [-10.02, 2.85, 9.61], [-12.02, 1.43, 9.72], [-12.02, 5.65, 11.72], [-10.02, 4.22, 11.68], [-10.02, 2.83, 13.71], [-12.02, 1.42, 13.71], [-12.02, 0.0, 15.71], [-10.02, 4.25, 15.71], [-10.02, 2.83, 17.71], [-12.02, 1.42, 17.71], [-12.02, 5.66, 19.7], [-10.02, 4.23, 19.73], [-10.02, 2.85, 21.79], [-12.02, 1.43, 21.71], [-12.02, 5.26, 23.28], [-10.02, 4.07, 23.92], [-8.02, 5.24, 8.16], [-6.01, 4.08, 7.49], [-6.01, 2.85, 9.61], [-8.02, 1.43, 9.72], [-8.01, 5.65, 11.72], [-6.01, 4.22, 11.68], [-6.01, 2.83, 13.71], [-8.01, 1.42, 13.71], [-8.01, 0.0, 15.71], [-6.01, 4.25, 15.71], [-6.01, 2.83, 17.71], [-8.01, 1.42, 17.71], [-8.01, 5.66, 19.7], [-6.01, 4.23, 19.73], [-6.0, 2.85, 21.79], [-8.01, 1.43, 21.71], [-8.01, 5.26, 23.27], [-6.01, 4.08, 23.91], [-4.01, 5.24, 8.16], [-2.01, 4.08, 7.49], [-2.0, 2.85, 9.61], [-4.01, 1.43, 9.72], [-4.01, 5.65, 11.72], [-2.0, 4.22, 11.68], [-2.0, 2.83, 13.71], [-4.01, 1.42, 13.71], [-4.01, 0.0, 15.71], [-2.0, 4.25, 15.71], [-2.0, 2.83, 17.71], [-4.01, 1.42, 17.71], [-4.01, 5.66, 19.7], [-2.0, 4.23, 19.73], [-2.0, 2.85, 21.79], [-4.0, 1.43, 21.71], [-4.01, 5.26, 23.29], [-2.0, 4.08, 23.91], [-0.0, 5.24, 8.16], [-14.03, 4.08, 7.49], [-14.02, 2.85, 9.61], [-0.0, 1.43, 9.72], [-16.03, 5.65, 11.72], [-14.02, 4.22, 11.68], [-14.03, 2.83, 13.71], [0.0, 1.42, 13.71], [0.0, 0.0, 15.71], [-14.03, 4.25, 15.71], [-14.03, 2.83, 17.71], [-16.03, 1.42, 17.71], [-16.03, 5.66, 19.7], [-14.02, 4.23, 19.73], [-14.03, 2.85, 21.79], [-16.03, 1.43, 21.71], [-16.02, 5.26, 23.29], [-14.02, 4.08, 23.91], [-3.49, 1.64, 48.59], [-1.89, 2.59, 47.05], [-3.49, 1.65, 45.51], [-1.89, 2.59, 42.47], [-3.49, 1.64, 40.93], [-1.89, 2.59, 39.39], [-3.49, 1.64, 36.3], [-1.89, 2.59, 34.76], [-3.49, 1.64, 33.23], [-1.89, 2.63, 30.13], [-3.5, 1.67, 28.6], [-1.89, 2.61, 27.06], [-6.7, 1.64, 48.59], [-5.09, 2.59, 47.05], [-6.7, 1.65, 45.51], [-5.09, 2.59, 42.47], [-6.69, 1.64, 40.93], [-5.09, 2.59, 39.39], [-6.7, 1.64, 36.3], [-5.1, 2.59, 34.76], [-6.7, 1.64, 33.23], [-5.1, 2.63, 30.13], [-6.7, 1.68, 28.6], [-5.09, 2.62, 27.06], [-5.09, 4.48, 48.59], [-3.49, 5.43, 47.05], [-5.09, 4.48, 45.51], [-3.49, 5.43, 42.47], [-5.09, 4.48, 40.93], [-3.49, 5.43, 39.39], [-5.1, 4.47, 36.3], [-3.49, 5.42, 34.76], [-5.1, 4.48, 33.23], [-3.49, 5.45, 30.12], [-5.1, 4.51, 28.58], [-3.5, 5.46, 27.05], [-9.9, 1.64, 48.59], [-8.3, 2.59, 47.05], [-9.9, 1.65, 45.51], [-8.3, 2.59, 42.47], [-9.9, 1.64, 40.93], [-8.3, 2.59, 39.39], [-9.9, 1.64, 36.3], [-8.3, 2.59, 34.76], [-9.9, 1.64, 33.23], [-8.3, 2.64, 30.13], [-9.91, 1.69, 28.6], [-8.3, 2.63, 27.05], [-8.3, 4.48, 48.59], [-6.7, 5.43, 47.05], [-8.3, 4.48, 45.51], [-6.69, 5.43, 42.47], [-8.3, 4.48, 40.93], [-6.7, 5.43, 39.39], [-8.3, 4.47, 36.3], [-6.7, 5.42, 34.76], [-8.3, 4.48, 33.23], [-6.7, 5.46, 30.12], [-8.31, 4.52, 28.59], [-6.71, 5.48, 27.06], [-13.11, 1.64, 48.59], [-11.51, 2.59, 47.05], [-13.11, 1.65, 45.51], [-11.5, 2.59, 42.47], [-13.11, 1.64, 40.93], [-11.5, 2.59, 39.39], [-13.11, 1.64, 36.3], [-11.51, 2.59, 34.76], [-13.11, 1.64, 33.23], [-11.51, 2.63, 30.13], [-13.11, 1.68, 28.6], [-11.51, 2.63, 27.05], [-11.5, 4.48, 48.59], [-9.9, 5.43, 47.05], [-11.51, 4.48, 45.51], [-9.9, 5.43, 42.47], [-11.5, 4.48, 40.93], [-9.9, 5.43, 39.39], [-11.51, 4.47, 36.3], [-9.9, 5.42, 34.76], [-11.51, 4.48, 33.23], [-9.91, 5.47, 30.13], [-11.51, 4.51, 28.59], [-9.91, 5.48, 27.07], [-0.28, 1.64, 48.59], [-14.71, 2.59, 47.05], [-0.28, 1.65, 45.51], [-14.71, 2.59, 42.47], [-0.28, 1.64, 40.93], [-14.71, 2.59, 39.39], [-0.29, 1.64, 36.3], [-14.71, 2.59, 34.76], [-0.29, 1.64, 33.23], [-14.72, 2.63, 30.13], [-0.29, 1.67, 28.6], [-14.72, 2.61, 27.06], [-14.71, 4.48, 48.59], [-13.11, 5.43, 47.05], [-14.71, 4.48, 45.51], [-13.11, 5.43, 42.47], [-14.71, 4.48, 40.93], [-13.11, 5.43, 39.39], [-14.71, 4.47, 36.3], [-13.11, 5.42, 34.76], [-14.71, 4.48, 33.23], [-13.12, 5.46, 30.12], [-14.71, 4.5, 28.58], [-13.11, 5.47, 27.06], [-1.89, 4.48, 48.59], [-0.28, 5.43, 47.05], [-1.89, 4.48, 45.51], [-0.28, 5.43, 42.47], [-1.89, 4.48, 40.93], [-0.28, 5.43, 39.39], [-1.89, 4.47, 36.3], [-0.29, 5.42, 34.76], [-1.89, 4.48, 33.23], [-0.29, 5.45, 30.12], [-1.89, 4.5, 28.58], [-0.29, 5.46, 27.04]], "largest_force_eV_per_A": 0.024}, "run_times": ["structure search with the learned potential PET-MAD and D3 (192 atoms): 216 s on 16 vCPUs (Intel Xeon).", "r²SCAN+rVV10 potentials and edges of a bulk crystal in our DFT code, 2 runs (2 to 6 atoms): 4 to 5 s each on 16 vCPUs (AMD EPYC, Intel Xeon).", "HSE06 band edges of a bulk crystal in our DFT code, 2 runs (2 to 6 atoms): 6 s each on 16 vCPUs (AMD EPYC).", "r²SCAN+rVV10 relaxation of a slab in our DFT code, 3 runs (72 to 192 atoms): 48 to 729 s each on 16 vCPUs (AMD EPYC).", "r²SCAN+rVV10 single point of a slab in our DFT code, 3 runs (72 to 192 atoms): 55 to 248 s each on 16 vCPUs (AMD EPYC)."]}